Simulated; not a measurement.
{"property": "how strain changes a point defect's energies", "host": "polar Hf0.5Zr0.5O2 with its cations ordered", "formula": "HfZrO4", "defect": "C on a site of O paired with Mg on a site of Hf", "symbol": "C_O–Mg_Hf", "method": "Plane-wave PAW DFT, in a supercell of 144 sites with one k-point away from Γ, Gaussian smearing of 0.01 eV and no symmetry, at 0 K and without vibrations, dispersion or spin–orbit coupling. Each charge starts from its own lowest site, structure and spin, which a search of many sites, rebonded shapes and random moves had found in r²SCAN and HSE06, without strain and with an older build. HSE06 relaxed the atoms to 0.005 eV/Å without strain, and to 0.01 at each strain of the series. DD-r²SCAN and r²SCAN each moved the atoms again, without strain. Each method has its own lattice and elastic constants, and its cutoff's middle is 510 eV in HSE06, 570 eV in DD-r²SCAN and 570 eV in r²SCAN. DD-r²SCAN is a dielectric-dependent global hybrid on r²SCAN, whose 20.5% of exact exchange is the inverse of r²SCAN's optical permittivity. Each relaxed cell was searched for lower electronic states, with an open shell's net spin held. A strained one starts from the unstrained structure and magnetic order, so another form may come lower under strain. Dipoles come from the stress less the perfect supercell's, averaged over the defect's own symmetry. Charged formation energies have Kumagai and Oba's correction, with r²SCAN's static permittivity and its slope in the strain. Their dipoles take the band edge's own slope, in place of the program's estimated offset.", "known_error": "Against measurements, and as a share of their mean size, HSE06 missed the volumes of 12 dopants in Si, Ge, GaAs and diamond by 20% on average, the pressure shifts of 16 levels in Si, Ge, GaAs and InP by 19%, and the traceless dipoles of 6 defects in Si and diamond by 26%, with every clear sign right. Most of those levels' shifts are largely the band's own. No other host was checked, and so no oxide or nitride.", "definitions": "Strain and stress are positive in tension. The conventional cell's a lies along x and its b in the plane of x and y, and tensors are listed as xx, yy, zz, yz, xz and xy. The elastic dipole is minus the formation energy's slope in the strain, with the atoms' chemical potentials fixed. The relaxation volume is that energy's slope in the pressure, where 1 Å³ is 6.24 meV/GPa. It's the crystal's change of volume at a fixed number of sites. An atom's listed neighbours are only its nearest, and may leave out bonds that are over about a tenth longer. A charged defect's values depend on where its electrons go, and have the Fermi level tied to the valence band's top unless they name the conduction band. Where a strain splits either edge, dipoles and slopes take its mean, while the series takes the highest valence state and the lowest conduction one. Under biaxial strain the crystal is a film on the named plane with a free face, and under uniaxial stress a bar along the named direction with free sides, both by linear elasticity. The values hold only for the printed form and its copies under the host's symmetry. Any form on an unlike site or along an unlike bond wasn't strained, though it can lie close in energy and have slopes of the other sign.", "notes": ["By the search it can also take the charge -4 and +4, at which it wasn't strained.", "All the methods share a supercell and k-point that needn't have the host's symmetry. Where an unpaired electron has nearly equal orbitals to choose from, that can pick one or turn the dipole."], "host_crystal": {"space_group": "Pc", "a_b_c_Å": {"HSE06": [5.256, 5.046, 5.072], "DD-r²SCAN": [5.242, 5.034, 5.059], "r²SCAN": [5.265, 5.051, 5.078]}, "β_in_HSE06_degrees": 90.2, "volume_per_atom_Å3": {"HSE06": 11.21, "DD-r²SCAN": 11.13, "r²SCAN": 11.25}, "bulk_modulus_GPa": {"HSE06": 215, "DD-r²SCAN": 227, "r²SCAN": 214}, "elastic_constants_in_HSE06_GPa": {"C11": 370, "C12": 141, "C13": 105, "C22": 415, "C23": 132, "C25": 3, "C33": 406, "C35": 3, "C44": 95, "C46": -2, "C55": 88, "C66": 130}, "band_gap_eV": {"HSE06": 5.63, "DD-r²SCAN": 6.36, "r²SCAN": 4.47}, "gap_under_pressure_meV_per_GPa": {"HSE06": 10.9, "DD-r²SCAN": 13.5, "r²SCAN": 13.0}, "dipole_to_add_per_unit_charge_for_the_conduction_band_in_HSE06_eV": [-0.3, 3.6, 4.3, 0.0, 0.6, 0.0]}, "states": [{"charge": 2, "net_spin_μB": 0, "structure_in_HSE06": {"point_group_within_0.1_Å": "1", "in_words": "One Mg has 5 O at 1.92 to 2.12 Å, 1 O at 2.29 Å and 1 C at 2.35 Å, and lies 0.59 Å from a site of Hf, which in the perfect crystal has 7 neighbours at a mean 2.15 Å. One C lies between the sites, with 2 O at 1.28 to 1.31 Å. A site of O, which in the perfect crystal has 3 neighbours at a mean 2.11 Å, is empty, with 1 Hf at 2.24 Å, 1 Zr at 2.35 Å and 1 Mg at 2.59 Å from its middle. The host's other largest moves are O by 0.72 Å and O by 0.42 Å.", "nearest_atoms_Å": ["Mg -0.97 -1.23 0.16", "C 0.01 0.89 0.36", "O -1.00 0.81 -0.42", "O -0.23 0.42 1.56", "O -2.25 -1.73 1.50", "O 0.36 -1.93 -1.15", "O -2.43 -1.75 -1.13", "O 0.45 -2.05 1.47", "Hf 1.95 2.19 0.24", "Zr 1.58 -0.79 -2.52"]}, "Bader_charges_and_volumes_in_HSE06": "Mg +1.75 e and 4.5 Å³; C +1.15 e and 7.8 Å³; the perfect host's Hf +2.78 e and 9.7 Å³; the perfect host's O -1.38 e and 11.9 Å³; the perfect host's Zr +2.74 e and 9.8 Å³", "elastic_dipole_eV": {"HSE06": [5.7, 5.6, 6.8, 4.1, -4.3, 1.0], "DD-r²SCAN": [5.2, 5.1, 6.5, 4.0, -4.6, 1.2], "r²SCAN": [5.3, 5.5, 6.5, 3.7, -4.3, 1.1]}, "relaxation_volume_Å3": {"HSE06": 4.6, "DD-r²SCAN": 4.0, "r²SCAN": 4.4}, "relaxation_volume_with_the_Fermi_level_at_the_conduction_band_Å3": {"HSE06": 8.1, "DD-r²SCAN": 8.4, "r²SCAN": 8.5}, "slopes_of_the_formation_energy": {"meV_per_%_of_biaxial_strain": {"(0 0 1)": {"HSE06": -74, "DD-r²SCAN": -65, "r²SCAN": -69}}, "meV_per_%_of_strain_under_uniaxial_stress": {"[1 0 0]": {"HSE06": -29, "DD-r²SCAN": -25, "r²SCAN": -24}}}}, {"charge": -1, "net_spin_μB": 1, "structure_in_HSE06": {"point_group_within_0.04_Å": "1", "in_words": "One Mg has 5 O at 1.95 to 2.19 Å and 1 C at 2.32 Å, and lies 0.34 Å from a site of Hf, which in the perfect crystal has 7 neighbours at a mean 2.15 Å. One C has 1 O at 1.39 Å, 1 Hf at 2.21 Å, 1 Zr at 2.31 Å and 1 Mg at 2.32 Å, and lies 0.66 Å from a site of O, which in the perfect crystal has 3 neighbours at a mean 2.11 Å. The host's other largest moves are O by 0.76 Å. The largest moments, in μB, are 0.48 on C and 0.14 on O.", "nearest_atoms_Å": ["Mg -0.61 -0.80 0.56", "C 0.61 0.80 -0.58", "O -0.78 0.90 -0.49", "O -2.04 -1.61 1.62", "O 0.65 -2.00 1.65", "O 0.48 -1.91 -0.94", "O -0.10 0.38 2.33", "Hf 2.05 2.18 0.36", "Zr 1.59 -0.51 -2.21"]}, "Bader_charges_and_volumes_in_HSE06": "Mg +1.76 e and 4.7 Å³; C -0.55 e and 12.7 Å³", "elastic_dipole_eV": {"HSE06": [-0.7, 10.4, 15.2, 1.7, -2.6, 2.5], "DD-r²SCAN": [-1.2, 10.5, 15.5, 1.8, -2.8, 2.8], "r²SCAN": [-0.8, 10.4, 15.1, 1.4, -2.8, 2.5]}, "relaxation_volume_Å3": {"HSE06": 5.9, "DD-r²SCAN": 5.7, "r²SCAN": 6.0}, "relaxation_volume_with_the_Fermi_level_at_the_conduction_band_Å3": {"HSE06": 4.1, "DD-r²SCAN": 3.6, "r²SCAN": 3.9}, "slopes_of_the_formation_energy": {"meV_per_%_of_biaxial_strain": {"(0 0 1)": {"HSE06": -8, "DD-r²SCAN": -1, "r²SCAN": -5}}, "meV_per_%_of_strain_under_uniaxial_stress": {"[1 0 0]": {"HSE06": 62, "DD-r²SCAN": 71, "r²SCAN": 66}}}}, {"charge": -2, "net_spin_μB": 0, "structure_in_HSE06": {"point_group_within_0.1_Å": "1", "in_words": "One Mg has 5 O at 1.98 to 2.25 Å and 1 C at 2.21 Å, and lies 0.28 Å from a site of Hf, which in the perfect crystal has 7 neighbours at a mean 2.15 Å. One C has 1 O at 1.50 Å, 1 Zr at 2.11 Å, 1 Hf at 2.20 Å and 1 Mg at 2.21 Å, and lies 0.70 Å from a site of O, which in the perfect crystal has 3 neighbours at a mean 2.11 Å. The host's other largest moves are O by 0.58 Å and Zr by 0.31 Å.", "nearest_atoms_Å": ["Mg -0.56 -0.78 0.53", "C 0.56 0.78 -0.55", "O -0.90 1.02 -0.34", "O -2.00 -1.59 1.63", "O 0.68 -1.99 1.67", "Zr 1.50 -0.42 -2.01", "Hf 2.00 2.17 0.36", "O 0.50 -2.06 -0.91", "O -0.07 0.38 2.39"]}, "Bader_charges_and_volumes_in_HSE06": "Mg +1.76 e and 4.7 Å³; C -1.05 e and 13.4 Å³", "elastic_dipole_eV": {"HSE06": [-3.0, 18.6, 16.1, 2.4, -2.6, 1.8], "DD-r²SCAN": [-3.8, 19.0, 16.5, 2.4, -2.7, 2.2], "r²SCAN": [-3.1, 18.4, 16.1, 2.1, -2.7, 1.9]}, "relaxation_volume_Å3": {"HSE06": 7.2, "DD-r²SCAN": 7.1, "r²SCAN": 7.4}, "relaxation_volume_with_the_Fermi_level_at_the_conduction_band_Å3": {"HSE06": 3.7, "DD-r²SCAN": 2.8, "r²SCAN": 3.2}, "slopes_of_the_formation_energy": {"meV_per_%_of_biaxial_strain": {"(0 0 1)": {"HSE06": -62, "DD-r²SCAN": -54, "r²SCAN": -56}}, "meV_per_%_of_strain_under_uniaxial_stress": {"[1 0 0]": {"HSE06": 110, "DD-r²SCAN": 124, "r²SCAN": 115}}}}], "levels": [{"transition": "(+2/-1)", "above_the_valence_band_eV": {"HSE06": 3.66, "DD-r²SCAN": 3.98, "r²SCAN": 2.79}, "growth_of_its_distance_from_the_valence_band_meV_per_GPa": {"HSE06": 3, "DD-r²SCAN": 4, "r²SCAN": 3}, "growth_of_its_distance_from_the_conduction_band_meV_per_GPa": {"HSE06": 8, "DD-r²SCAN": 10, "r²SCAN": 10}}, {"transition": "(-1/-2)", "above_the_valence_band_eV": {"HSE06": 3.69, "DD-r²SCAN": 4.15, "r²SCAN": 2.94}, "growth_of_its_distance_from_the_valence_band_meV_per_GPa": {"HSE06": 8, "DD-r²SCAN": 8, "r²SCAN": 9}, "growth_of_its_distance_from_the_conduction_band_meV_per_GPa": {"HSE06": 3, "DD-r²SCAN": 5, "r²SCAN": 4}}], "agreement_of_the_methods": "Each of the defect's volumes and slopes has 3 methods. Of the 15 that aren't close to zero, they agree on every sign, and their range is a median 13% of the largest size. They agree on the order of the charges' volumes.", "series_in_HSE06": {"hydrostatic_pressure": {"volume_change_%": [-1.5, 0.0, 1.5], "pressure_GPa": [3.38, 0.0, -3.06], "band_gap_eV": [5.668, 5.627, 5.598], "charge_+2": {"change_in_formation_energy_meV": [84, 0, -100], "the_same_at_the_conduction_band_meV": [167, 0, -158], "mean_distance_from_Mg_to_its_5_nearest_O_Å": [2.019, 2.029, 2.039], "mean_distance_from_C_to_its_2_nearest_O_Å": [1.296, 1.297, 1.297]}, "charge_-1": {"change_in_formation_energy_meV": [113, 0, -122], "mean_distance_from_Mg_to_its_5_nearest_O_Å": [2.068, 2.071, 2.075], "mean_distance_from_C_to_its_1_nearest_O_Å": [1.395, 1.392, 1.389]}, "charge_-2": {"change_in_formation_energy_meV": [131, 0, -146], "mean_distance_from_Mg_to_its_4_nearest_O_Å": [2.069, 2.074, 2.078], "mean_distance_from_C_to_its_1_nearest_O_Å": [1.504, 1.499, 1.495]}, "(+2/-1)_above_the_valence_band_eV": [3.672, 3.662, 3.655], "(-1/-2)_above_the_valence_band_eV": [3.713, 3.694, 3.67]}, "biaxial_strain_on_(0 0 1)": {"strain_%": [-2.0, -1.0, 0.0, 1.0, 2.0], "stress_GPa": [-10.21, -4.89, 0.0, 4.36, 8.01], "volume_change_per_unit_strain": 1.42, "band_gap_eV": [5.648, 5.638, 5.627, 5.625, 5.643], "rise_of_the_valence_top_beyond_its_mean_slope_meV": [0, -1, 0, -4, -19], "charge_+2": {"change_in_formation_energy_meV": [105, 62, 0, -85, -196], "the_same_at_the_conduction_band_meV": [148, 84, 0, -88, -163], "mean_distance_from_Mg_to_its_5_nearest_O_Å": [2.006, 2.017, 2.029, 2.041, 2.054], "mean_distance_from_C_to_its_2_nearest_O_Å": [1.297, 1.297, 1.297, 1.296, 1.296]}, "charge_-1": {"change_in_formation_energy_meV": [-54, -8, 0, -21, -61], "mean_distance_from_Mg_to_its_5_nearest_O_Å": [2.07, 2.07, 2.071, 2.072, 2.072], "mean_distance_from_C_to_its_1_nearest_O_Å": [1.401, 1.396, 1.392, 1.388, 1.384]}, "charge_-2": {"change_in_formation_energy_meV": [5, 32, 0, -75, -173], "mean_distance_from_Mg_to_its_4_nearest_O_Å": [2.066, 2.071, 2.074, 2.076, 2.078], "mean_distance_from_C_to_its_1_nearest_O_Å": [1.509, 1.505, 1.499, 1.494, 1.489]}, "(+2/-1)_above_the_valence_band_eV": [3.609, 3.639, 3.662, 3.684, 3.708], "(-1/-2)_above_the_valence_band_eV": [3.752, 3.734, 3.694, 3.639, 3.582], "notes": ["At +1% and +2%, the two levels of the charge -1 are in reverse order, so it isn't stable at any Fermi level there."]}, "uniaxial_stress_along_[1 0 0]": {"strain_%": [-1.0, 0.0, 1.0], "stress_GPa": [-3.24, 0.0, 2.98], "volume_change_per_unit_strain": 0.55, "band_gap_eV": [5.607, 5.627, 5.648], "charge_+2": {"change_in_formation_energy_meV": [27, 0, -30], "the_same_at_the_conduction_band_meV": [-12, 0, 12], "mean_distance_from_Mg_to_its_5_nearest_O_Å": [2.026, 2.029, 2.032], "mean_distance_from_C_to_its_2_nearest_O_Å": [1.296, 1.297, 1.297]}, "charge_-1": {"change_in_formation_energy_meV": [-71, 0, 55], "mean_distance_from_Mg_to_its_5_nearest_O_Å": [2.074, 2.071, 2.068], "mean_distance_from_C_to_its_1_nearest_O_Å": [1.393, 1.392, 1.39]}, "charge_-2": {"change_in_formation_energy_meV": [-126, 0, 102], "mean_distance_from_Mg_to_its_4_nearest_O_Å": [2.078, 2.074, 2.069], "mean_distance_from_C_to_its_1_nearest_O_Å": [1.503, 1.499, 1.495]}, "(+2/-1)_above_the_valence_band_eV": [3.63, 3.662, 3.691], "(-1/-2)_above_the_valence_band_eV": [3.639, 3.694, 3.741]}}, "run_times": ["HSE06 relaxation and search for lower states of the perfect supercell, in the DFT code (144 atoms): 38 s on one H100.", "HSE06 relaxation and search for lower states, in the DFT code, 3 runs (144 atoms): 42 to 55 s each on one H100.", "HSE06 relaxations and searches for lower states under strain of the perfect supercell, in the DFT code, 2 runs (144 atoms): 71 to 140 s each on one H200.", "HSE06 relaxations and searches for lower states under strain of the perfect supercell, in the DFT code (144 atoms): 72 s on one H100.", "HSE06 relaxations and searches for lower states under strain, in the DFT code, 3 runs (144 atoms): 274 to 323 s each on one H100.", "DD-r²SCAN relaxation and search for lower states of the perfect supercell, in the DFT code (144 atoms): 51 s on one H100.", "DD-r²SCAN relaxation and search for lower states, in the DFT code, 3 runs (144 atoms): 54 s each on one H100.", "r²SCAN relaxation and search for lower states of the perfect supercell, in the DFT code (144 atoms): 185 s on 8 vCPUs (AMD EPYC).", "r²SCAN relaxation and search for lower states, in the DFT code, 3 runs (144 atoms): 395 to 570 s each on 8 vCPUs (AMD EPYC, Intel Xeon)."]}